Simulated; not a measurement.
{"formula": "BaYGe4N7", "space_group": "P6_3mc", "property": "Bader charges", "method": {"name": "r²SCAN, with Bader's analysis of the density", "program": "our DFT code", "known_error": "In our tests on over 100 crystals, our DFT code's and VASP's mean charges of an element differed by 0.01 e in the median, and by about 0.3 e at most, in perchlorates, where our DFT code's match a calculation with all the electrons."}, "notes": ["Sites are numbered by element in the order of the structure's list, and are given only where an element's atoms differ by 0.05 e or more.", "A Bader charge is not an oxidation state: in a salt it's usually smaller, and in an alloy it also counts how the atoms share the space.", "Our own script averages the atoms' charges, and gives any maximum of the density on a bond between two like atoms of a non-metal or metalloid to those atoms.", "The remaining notes are on the crystal's structure and ground state.", "The gap in r²SCAN is typically 20 to 30% too narrow, by our tests."], "values": {"mean_charges_e": {"Ba": 1.51, "Y": 2.18, "Ge": 2.04, "N": -1.69}, "charges_of_unlike_sites_e": {"Ge1": 2.08, "Ge2": 2.02, "N1": -1.58, "N2": -1.72, "N3": -1.7}, "mean_basin_volumes_Å3": {"Ba": 23.8, "Y": 12.4, "Ge": 9.0, "N": 14.8}}, "structure": {"cell": {"a": 6.288, "c": 10.272}, "sites": [["Ba", "2b", "1/3", "2/3", 0], ["Y", "2b", "1/3", "2/3", 0.3724], ["Ge", "2a", 0, 0, 0.448], ["Ge", "6c", 0.1734, 0.8266, 0.6828], ["N", "2a", 0, 0, 0.2563], ["N", "6c", 0.1581, 0.8419, 0.5053], ["N", "6c", 0.4933, 0.5067, 0.7398]], "relaxed_in": "r²SCAN", "starting_structure": "a guess, made by putting other elements into another crystal's structure, and relaxing or resizing it with learned potentials"}, "ground_state": {"method": "r²SCAN", "program": "our DFT code", "energy_above_hull_meV_per_atom": 0, "magnetic_order": "none"}, "run_times": {"this_property": ["Our DFT code, r²SCAN single point with Bader charges (26 atoms, 144 k-points): 88 s on 4 vCPUs (AMD EPYC)."]}}